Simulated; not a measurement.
{"series": "Local modes of O on a site of C paired with another defect, in 4H-SiC", "what_changes": "the partner, with the pair's charge", "about": "These values are gathered from the members' own records, and the series may have further members that aren't given here. A pair of members is compared in the methods that have both. The methods disagree on it if two put it in opposite orders, each by more than any stated margin, and it's otherwise too close to tell if one is within that margin. Signs are counted likewise. A percentage is null where the mean size is within the margin. Agreement between methods doesn't show that they're right.", "quantities": [{"quantity": "the harmonic wavenumber of the highest local vibrational mode of the defect's light atoms and their neighbours, in cm⁻¹", "methods_and_checks": ["Plane-wave PAW DFT in VASP, by finite displacements, in cells of 64 to 224 sites. Each method relaxes the defect itself, on one fixed lattice. A mode counts as local only outside the host's phonon bands, so a defect with none may still vibrate faster than one whose mode lies in a gap between them. Another method's value is for the mode that is highest in r²SCAN, though it may not be that method's own highest. It's r²SCAN's value times their ratio, which may be from a smaller cell or fewer k-points. A small v is a vacancy. For modes of heavier atoms, r²SCAN passed a check against 45 measured lines in semiconductors, with none in an oxide. It found no mode for one. Its harmonic values of the rest were 2.0% off on average and 9% at worst, and its changes between defects in one host were 8% off, with the right sign in 269 of the 270 that were over 3%. HSE06 was about 2% off, and PBEsol and RPBE 3 to 4% too low."], "members": [{"member": "B_C–O_C(-1)", "note": "In r²SCAN no such mode was found."}, {"member": "N_C–O_C(-1)", "note": "In r²SCAN it lies 7% above the host's phonon bands. The light atom with the largest share is O (59%), which is nearest to Si at 1.64 Å and Si at 1.66 Å.", "r²SCAN": 1026.0, "HSE06": 1034.0, "PBEsol": 988.0, "RPBE": 991.0}, {"member": "O_C–O_C(+2)", "note": "In r²SCAN no such mode was found."}, {"member": "O_C–O_C(-1)", "note": "In r²SCAN it lies in the gap between the host's phonon bands, from 627 to 740 cm⁻¹. The light atom with the largest share is O (18%), which is nearest to Si at 1.75 Å and Si at 1.79 Å. The defect has another mode, which lies higher and above the bands, but has no value here.", "r²SCAN": 683.0, "HSE06": 688.0, "PBEsol": 678.0, "RPBE": 679.0}, {"member": "O_C–O_C(0)", "note": "In r²SCAN it lies 5% above the host's phonon bands, but so near them that the longest longitudinal optical waves, which the cell lacks, may reach it. The light atom with the largest share is O (28%), which is nearest to Si at 1.67 Å and Si at 1.71 Å.", "r²SCAN": 1001.0, "HSE06": 1007.0, "PBEsol": 975.0, "RPBE": 979.0}, {"member": "O_C–O_i(+2)", "note": "In r²SCAN it lies 21% above the host's phonon bands. The light atom with the largest share is O (70%), which is nearest to C at 1.46 Å and Si at 1.60 Å.", "r²SCAN": 1153.0, "HSE06": 1186.0, "PBEsol": 1136.0, "RPBE": 1128.0}, {"member": "O_C–O_i(0)", "note": "In r²SCAN it lies 17% above the host's phonon bands. The light atom with the largest share is O (76%), which is nearest to Si at 1.61 Å and Si at 1.62 Å.", "r²SCAN": 1122.0, "HSE06": 1127.0, "PBEsol": 1100.0, "RPBE": 1097.0}, {"member": "O_C–F_i(0)", "note": "In r²SCAN it lies 11% above the host's phonon bands. The light atom with the largest share is O (74%), which is nearest to Si at 1.63 Å and Si at 1.63 Å. It's sensitive to the cell's size.", "r²SCAN": 1058.0}, {"member": "Mg_Si–O_C(-1)", "note": "In r²SCAN it lies in the gap between the host's phonon bands, from 627 to 740 cm⁻¹. The light atom with the largest share is O (62%), which is nearest to Si at 1.75 Å and Si at 1.76 Å.", "r²SCAN": 657.0, "HSE06": 667.0, "PBEsol": 618.0, "RPBE": 621.0}, {"member": "Al_Si–O_C(-1)", "note": "In r²SCAN it lies in the gap between the host's phonon bands, from 627 to 740 cm⁻¹. The light atom with the largest share is O (30%), which is nearest to Si at 1.71 Å and Si at 1.76 Å. Its form may be metastable in r²SCAN.", "r²SCAN": 718.0, "HSE06": 725.0}, {"member": "O_C–Si_C(0)", "note": "In r²SCAN no such mode was found."}, {"member": "O_C–P_C(+1)", "note": "In r²SCAN no such mode was found."}, {"member": "O_C–P_Si(+1)", "note": "In r²SCAN no such mode was found."}, {"member": "O_C–S_C(+1)", "note": "In r²SCAN no such mode was found. A small gap between its levels may soften it. It's sensitive to the cell's size."}, {"member": "O_C–S_C(+2)", "note": "In r²SCAN it lies in the gap between the host's phonon bands, from 627 to 740 cm⁻¹. The light atom with the largest share is O (58%), which is nearest to Si at 1.75 Å and Si at 1.76 Å.", "r²SCAN": 665.0, "HSE06": 661.0, "PBEsol": 658.0, "RPBE": 656.0}, {"member": "O_C–S_C(0)", "note": "In r²SCAN it lies 7% above the host's phonon bands. The light atom with the largest share is O (66%), which is nearest to Si at 1.63 Å and Si at 1.67 Å. Its form may be metastable in r²SCAN.", "r²SCAN": 1025.0, "HSE06": 1036.0}, {"member": "O_C–Sc_Si(-1)", "note": "In r²SCAN no such mode was found."}, {"member": "O_C–Ti_Si(-1)", "note": "In r²SCAN it lies in the gap between the host's phonon bands, from 627 to 740 cm⁻¹. The light atom with the largest share is O (20%), which is nearest to Si at 1.69 Å and Si at 1.69 Å.", "r²SCAN": 645.0, "HSE06": 649.0, "PBEsol": 625.0, "RPBE": 631.0}, {"member": "O_C–Ti_Si(0)", "note": "In r²SCAN no such mode was found. Its spin is undecided."}, {"member": "Ga_Si–O_C(-1)", "note": "In r²SCAN no such mode was found. Its form may be metastable in r²SCAN."}, {"member": "Ga_Si–O_C(0)", "note": "In r²SCAN no such mode was found."}, {"member": "Ge_Si–O_C(+2)", "note": "In r²SCAN no such mode was found."}, {"member": "Ge_Si–O_C(0)", "note": "In r²SCAN no such mode was found."}, {"member": "As_Si–O_C(+1)", "note": "In r²SCAN no such mode was found."}], "agreement": {"margin": 10.0, "all methods": {"on_each_member's_sign": {"agree": 10, "disagree": 0}, "on_each_pair's_order": {"agree": 42, "disagree": 0, "too_close_to_tell": 3}}, "HSE06 against r²SCAN": {"on_each_member's_sign": {"agree": 10, "disagree": 0}, "on_each_pair's_order": {"agree": 43, "disagree": 0, "too_close_to_tell": 2}, "mean_difference": 8.5, "mean_absolute_difference_as_percent_of_the_mean_size": 1.1, "mean_absolute_difference_in_changes_between_members_as_percent_of_their_mean_size": 3.8}, "PBEsol against r²SCAN": {"on_each_member's_sign": {"agree": 8, "disagree": 0}, "on_each_pair's_order": {"agree": 26, "disagree": 0, "too_close_to_tell": 2}, "mean_difference": -21.8, "mean_absolute_difference_as_percent_of_the_mean_size": 2.5, "mean_absolute_difference_in_changes_between_members_as_percent_of_their_mean_size": 5.8}, "RPBE against r²SCAN": {"on_each_member's_sign": {"agree": 8, "disagree": 0}, "on_each_pair's_order": {"agree": 26, "disagree": 0, "too_close_to_tell": 2}, "mean_difference": -21.2, "mean_absolute_difference_as_percent_of_the_mean_size": 2.4, "mean_absolute_difference_in_changes_between_members_as_percent_of_their_mean_size": 5.4}}}]}